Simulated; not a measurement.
{"material": "Fm-3m NdN(100) on Fm-3m SrS(100)", "family": "junctions of semiconductors and insulators", "design": {"substrate": "SrS", "film": "NdN", "fit": 1}, "method": "One abrupt interface between two stoichiometric slabs in vacuum, at 0 K, with the film strained to the substrate. Indices are on the axes of each space group's standard setting. Each crystal was relaxed beforehand in r²SCAN+rVV10 in VASP. The learned potential PET-MAD ranked its faces and endings, and with D3 chose the arrangement, and but for magnetic metals and some other magnets set the film's thinning and inner displacements and each slab's far face, which DFT holds as they are. r²SCAN+rVV10 in our DFT code (PAW, 480 eV, dipole correction) relaxed up to 6 Å on each side of the interface, and the same atoms of each slab alone, for up to three pairs of endings. The values are those of the pair with the highest work of separation less the cost of its two cuts, which is the potential's less what the bare slabs gain in DFT. Band edges are those of the unstrained bulk crystals in HSE06, plus any spin–orbit shift from r²SCAN in VASP, lined up by the atoms' potentials in each slab's middle, and followed to the interface along any field there.", "check_against_measurements": {"summary": "The valence offsets were compared with published measurements on 103 pairs, whatever face was measured, and the conduction offsets on 40, many of them derived from measured gaps. They were 0.91 and 0.93 eV off (root mean square). Half of the valence offsets were within 0.38 eV, but 19 missed by over 1 eV, and the worst by 3.9 eV. Sorted afterwards, those with a face that is said to be made neutral by a partly filled plane, or with a warning of a field, did no better than predicting no change, and those with a gap of over 6 eV were about 1.2 eV off. The work and the dipole are unchecked. About a fifth of the library was added after this comparison: most of its magnets, ordered alloys and semimetals, every crystal of over 24 atoms, and those with Pr, Nd or a noble gas.", "properties": {"valence offset": {"bar": "missed, with a mean error in a change of 0.92 eV, against a bar of 0.35 and 1.76 for predicting no change", "least_change_taken_as_resolved": "0.95 eV"}, "conduction offset": {"bar": "missed, with a mean error in a change of 0.70 eV, against a bar of 0.35 and 1.42 for predicting no change", "least_change_taken_as_resolved": "0.95 eV"}}}, "known_limit": "Our DFT code often warns that a k-mesh, which is shifted off Γ, lacks the crystal's symmetry. For 107 bulk crystals with that warning, the HSE06 gaps were within 0.1 eV of VASP's. Its effect on the slabs is untested.", "warnings": ["The 4f electrons of Nd are held in the core, as for a trivalent atom, by pslibrary's PAW files with an added f projector that was set by agreement with VASP.", "In real NdN, 4f levels can lie inside this gap, which may then be narrower, and neither code has them.", "Nothing tests how far the two crystals would react in time, or whether this interface could be grown. Other faces, endings or oxygen contents can give very different values."], "substrate": {"formula": "SrS", "space_group": "Fm-3m", "lattice_lengths_A": [6.025, 6.025, 6.025], "face": "(100)", "cells_in_the_ending": 1, "outer_planes_before_relaxing": "SrS, SrS at 3.0 Å", "on_the_relaxed_bare_face": "each element's outermost atom lies at a depth of 0.0 Å for S and 0.0 Å for Sr", "hse06_gap_eV": 3.42, "r2scan_rvv10_gap_without_spin_orbit_coupling_eV": 2.86, "spin_orbit_coupling_included": true, "bare_ionisation_energy_eV": 5.1, "bare_electron_affinity_eV": 1.69}, "film": {"formula": "NdN", "space_group": "Fm-3m", "lattice_lengths_A": [5.144, 5.144, 5.144], "face": "(100)", "cells_in_the_ending": 1, "outer_planes_before_relaxing": "NdN, NdN at 2.6 Å", "on_the_relaxed_bare_face": "each element's outermost atom lies at a depth of 0.0 Å for Nd and 0.1 Å for N", "note": "The lattice lengths are the unstrained crystal's, and the bare levels the strained film's.", "hse06_gap_eV": 0.5, "r2scan_rvv10_gap_without_spin_orbit_coupling_eV": 0.09, "spin_orbit_coupling_included": true, "bare_ionisation_energy_eV": 4.04, "bare_electron_affinity_eV": 3.55}, "fit": "5 cells of NdN(100) on 4 of SrS(100), with [031] along [011], in 72.6 Å² and 138 atoms; the film is strained by +4.8% and +4.8% in the plane and −2.4% along its normal", "values": {"valence_offset_eV": 1.35, "conduction_offset_eV": -1.57, "work_of_separation_J_per_m2": 0.53, "shortest_distance_across_A": 3.01, "interface_dipole_eV": 0.29, "alignment": "straddling (type I), with the lower conduction edge in NdN and the higher valence edge in NdN"}, "standard_errors": {}, "definitions": {"valence_offset_eV": "The film's valence edge less the substrate's.", "conduction_offset_eV": "The film's conduction edge less the substrate's.", "work_of_separation_J_per_m2": "The energy to part the interface into two relaxed slabs, with the film still strained.", "shortest_distance_across_A": "The shortest distance between an atom of the substrate and one of the film.", "interface_dipole_eV": "How far joining raises the film's levels against the substrate's, from where a common vacuum level puts them."}, "search": ["the learned potential PET-MAD, with D3's dispersion, relaxed 32 placings, and has a work of separation of 0.62 J/m² for this one", "SrS ends, before relaxing and in one cell of its face, in SrS, SrS at 3.0 Å", "NdN ends, before relaxing and in one cell of its face, in NdN, NdN at 2.6 Å", "the potential has no spin, and was given La in place of Nd"], "other_endings": [], "bonding": "shortest distance across 3.01 Å (Nd–S, the film's atom first); contacts within 1.17 times their covalent radii and 0.7 Å of both atoms' shortest: Nd–S 5.5 per nm² at 3.01–3.56 Å, Nd–Sr 5.5 per nm² at 3.48–3.50 Å", "structure": {"cell_A": [[8.521, 0.0, 0.0], [0.0, 8.521, 0.0], [0.0, 0.0, 51.84]], "symbols": "Sr S Sr S Sr S Sr S Sr S Sr S Sr S Sr S Sr S Sr S Sr S Sr S Sr S Sr S Sr S Sr S Sr S Sr S Sr S Sr S Sr S Sr S Sr S Sr S Nd N Nd N Nd N Nd N Nd N Nd N Nd N Nd N Nd N Nd N Nd N Nd N Nd N Nd N Nd N Nd N Nd N Nd N Nd N Nd N Nd N Nd N Nd N Nd N Nd N Nd N Nd N Nd N Nd N Nd N Nd N Nd N Nd N Nd N Nd N Nd N Nd N Nd N Nd N Nd N Nd N Nd N Nd N Nd N Nd N", "substrate_atoms": 48, "positions_from_the_learned_potential_A": [[2.13, 2.13, 6.82], [0.0, 4.26, 6.78], [0.0, 0.0, 9.76], [2.13, 2.13, 9.78], [2.13, 2.13, 12.79], [0.0, 0.0, 12.79], [0.0, 0.0, 15.8], [2.13, 2.13, 15.8], [2.13, 2.12, 18.76], [0.01, 8.51, 18.82], [0.13, 8.44, 21.79], [2.13, 2.12, 21.72], [2.13, 6.39, 6.82], [0.0, 0.0, 6.78], [0.0, 4.26, 9.76], [2.13, 6.39, 9.78], [2.13, 6.39, 12.79], [-0.0, 4.26, 12.79], [-0.0, 4.26, 15.8], [2.13, 6.39, 15.8], [2.13, 6.39, 18.82], [8.52, 4.25, 18.82], [8.45, 4.12, 21.78], [2.13, 6.37, 21.91], [6.39, 2.13, 6.82], [4.26, 4.26, 6.78], [4.27, 0.0, 9.76], [6.39, 2.13, 9.78], [6.39, 2.13, 12.79], [4.26, -0.0, 12.79], [4.26, -0.0, 15.8], [6.39, 2.13, 15.8], [6.39, 2.13, 18.82], [4.26, 0.0, 18.82], [4.33, 0.12, 21.8], [6.39, 2.12, 21.91], [6.39, 6.39, 6.82], [4.26, 0.0, 6.78], [4.27, 4.26, 9.76], [6.39, 6.39, 9.78], [6.39, 6.39, 12.79], [4.26, 4.26, 12.79], [4.26, 4.26, 15.8], [6.39, 6.39, 15.8], [6.39, 6.39, 18.82], [4.25, 4.26, 18.82], [4.13, 4.32, 21.8], [6.39, 6.39, 21.82], [3.85, 7.18, 45.06], [3.0, 4.61, 44.98], [3.0, 4.62, 42.58], [3.84, 7.18, 42.66], [3.85, 7.18, 39.98], [3.0, 4.62, 39.98], [3.0, 4.62, 37.47], [3.85, 7.18, 37.47], [3.85, 7.18, 34.96], [3.0, 4.62, 34.96], [3.0, 4.62, 32.45], [3.85, 7.18, 32.45], [3.85, 7.18, 29.94], [3.0, 4.62, 29.94], [3.0, 4.58, 27.32], [3.81, 7.13, 27.3], [3.91, 7.03, 24.88], [3.39, 4.49, 24.88], [5.55, 3.77, 45.06], [4.7, 1.2, 44.98], [4.71, 1.21, 42.58], [5.55, 3.77, 42.66], [5.55, 3.77, 39.98], [4.7, 1.21, 39.98], [4.7, 1.21, 37.47], [5.55, 3.77, 37.47], [5.55, 3.77, 34.96], [4.7, 1.21, 34.96], [4.7, 1.21, 32.45], [5.55, 3.77, 32.45], [5.55, 3.77, 29.94], [4.7, 1.21, 29.94], [4.66, 1.2, 27.33], [5.62, 3.73, 27.3], [5.71, 3.82, 24.88], [4.54, 0.85, 24.87], [0.44, 5.47, 45.06], [8.11, 2.91, 44.98], [8.11, 2.92, 42.58], [0.44, 5.47, 42.66], [0.44, 5.47, 39.98], [8.11, 2.92, 39.98], [8.11, 2.92, 37.47], [0.44, 5.47, 37.47], [0.44, 5.47, 34.96], [8.11, 2.92, 34.96], [8.11, 2.92, 32.45], [0.44, 5.47, 32.45], [0.44, 5.47, 29.94], [8.11, 2.92, 29.94], [8.14, 2.91, 27.33], [0.49, 5.55, 27.31], [0.38, 5.63, 24.89], [8.28, 3.31, 24.89], [2.15, 2.06, 45.06], [1.3, 8.02, 44.98], [1.3, 8.03, 42.58], [2.14, 2.07, 42.66], [2.15, 2.07, 39.98], [1.29, 8.03, 39.98], [1.29, 8.03, 37.47], [2.15, 2.07, 37.47], [2.15, 2.07, 34.96], [1.29, 8.03, 34.96], [1.29, 8.03, 32.45], [2.15, 2.07, 32.45], [2.15, 2.07, 29.94], [1.29, 8.03, 29.94], [1.28, 8.06, 27.33], [2.16, 2.08, 27.3], [2.13, 2.05, 24.77], [0.94, 8.23, 24.89], [7.26, 0.36, 45.06], [6.41, 6.32, 44.98], [6.41, 6.32, 42.58], [7.25, 0.36, 42.66], [7.26, 0.36, 39.98], [6.41, 6.33, 39.98], [6.41, 6.33, 37.47], [7.26, 0.36, 37.47], [7.26, 0.36, 34.96], [6.41, 6.33, 34.96], [6.41, 6.33, 32.45], [7.26, 0.36, 32.45], [7.26, 0.36, 29.94], [6.41, 6.33, 29.94], [6.39, 6.31, 27.45], [7.2, 0.42, 27.31], [7.1, 0.27, 24.89], [6.43, 6.35, 25.11]], "relaxed_positions_A": [[2.13, 2.13, 6.82], [0.0, 4.26, 6.78], [0.0, 0.0, 9.76], [2.13, 2.13, 9.78], [2.13, 2.13, 12.79], [0.0, 0.0, 12.79], [0.0, 0.0, 15.8], [2.13, 2.13, 15.8], [2.13, 2.13, 18.77], [0.01, 8.52, 18.81], [0.12, 8.45, 21.79], [2.13, 2.12, 21.76], [2.13, 6.39, 6.82], [0.0, 0.0, 6.78], [0.0, 4.26, 9.76], [2.13, 6.39, 9.78], [2.13, 6.39, 12.79], [0.0, 4.26, 12.79], [0.0, 4.26, 15.8], [2.13, 6.39, 15.8], [2.13, 6.39, 18.83], [8.52, 4.25, 18.81], [8.46, 4.13, 21.79], [2.12, 6.38, 21.91], [6.39, 2.13, 6.82], [4.26, 4.26, 6.78], [4.27, 0.0, 9.76], [6.39, 2.13, 9.78], [6.39, 2.13, 12.79], [4.26, 0.0, 12.79], [4.26, 0.0, 15.8], [6.39, 2.13, 15.8], [6.39, 2.13, 18.83], [4.26, 0.01, 18.81], [4.33, 0.12, 21.81], [6.39, 2.13, 21.91], [6.39, 6.39, 6.82], [4.26, 0.0, 6.78], [4.27, 4.26, 9.76], [6.39, 6.39, 9.78], [6.39, 6.39, 12.79], [4.26, 4.26, 12.79], [4.26, 4.26, 15.8], [6.39, 6.39, 15.8], [6.39, 6.39, 18.81], [4.25, 4.26, 18.82], [4.13, 4.32, 21.81], [6.38, 6.39, 21.76], [3.85, 7.18, 44.95], [3.0, 4.61, 44.86], [3.0, 4.62, 42.46], [3.85, 7.18, 42.55], [3.85, 7.18, 39.87], [3.0, 4.62, 39.87], [3.0, 4.62, 37.36], [3.85, 7.18, 37.36], [3.85, 7.18, 34.85], [3.0, 4.62, 34.85], [3.0, 4.62, 32.34], [3.85, 7.18, 32.34], [3.85, 7.18, 29.82], [3.0, 4.62, 29.82], [2.98, 4.59, 27.26], [3.82, 7.11, 27.27], [3.95, 7.03, 24.89], [3.39, 4.5, 24.87], [5.56, 3.77, 44.95], [4.71, 1.2, 44.86], [4.71, 1.21, 42.46], [5.55, 3.77, 42.55], [5.56, 3.77, 39.87], [4.7, 1.22, 39.87], [4.7, 1.22, 37.36], [5.56, 3.77, 37.36], [5.56, 3.77, 34.85], [4.7, 1.22, 34.85], [4.7, 1.22, 32.34], [5.56, 3.77, 32.34], [5.56, 3.77, 29.82], [4.7, 1.22, 29.82], [4.67, 1.22, 27.26], [5.64, 3.73, 27.27], [5.71, 3.85, 24.89], [4.55, 0.86, 24.87], [0.45, 5.47, 44.95], [8.12, 2.91, 44.86], [8.12, 2.92, 42.46], [0.44, 5.48, 42.55], [0.44, 5.48, 39.87], [8.11, 2.92, 39.87], [8.11, 2.92, 37.36], [0.44, 5.48, 37.36], [0.44, 5.48, 34.85], [8.11, 2.92, 34.85], [8.11, 2.92, 32.34], [0.44, 5.48, 32.34], [0.44, 5.48, 29.82], [8.11, 2.92, 29.82], [8.14, 2.9, 27.26], [0.5, 5.56, 27.27], [0.35, 5.63, 24.9], [8.28, 3.3, 24.88], [2.15, 2.06, 44.95], [1.3, 8.02, 44.86], [1.3, 8.03, 42.46], [2.14, 2.07, 42.55], [2.15, 2.07, 39.87], [1.3, 8.03, 39.87], [1.3, 8.03, 37.36], [2.15, 2.07, 37.36], [2.15, 2.07, 34.85], [1.3, 8.03, 34.85], [1.3, 8.03, 32.34], [2.15, 2.07, 32.34], [2.15, 2.07, 29.82], [1.3, 8.03, 29.82], [1.31, 8.06, 27.27], [2.15, 2.08, 27.26], [2.13, 2.05, 24.76], [0.94, 8.23, 24.88], [7.26, 0.36, 44.95], [6.41, 6.32, 44.86], [6.41, 6.33, 42.46], [7.26, 0.36, 42.55], [7.26, 0.36, 39.87], [6.41, 6.33, 39.87], [6.41, 6.33, 37.36], [7.26, 0.36, 37.36], [7.26, 0.36, 34.85], [6.41, 6.33, 34.85], [6.41, 6.33, 32.34], [7.26, 0.36, 32.34], [7.26, 0.36, 29.82], [6.41, 6.33, 29.82], [6.4, 6.32, 27.4], [7.18, 0.41, 27.27], [7.1, 0.26, 24.9], [6.43, 6.34, 25.07]], "largest_force_eV_per_A": 0.043}, "notes_on_the_results": {"warnings": ["In the slab of NdN, the elements' potentials have shifted from the bulk's by amounts that differ by 0.31 eV, and their mean places its edges."]}, "run_times": ["structure search with the learned potential PET-MAD and D3 (138 atoms): 189 s on 16 vCPUs (AMD EPYC).", "r²SCAN+rVV10 potentials and edges of a bulk crystal in our DFT code, 2 runs (2 atoms): 4 to 6 s each on 16 vCPUs (AMD EPYC, Intel Xeon).", "HSE06 band edges of a bulk crystal in our DFT code (2 atoms): 4 s on 16 vCPUs (AMD EPYC).", "HSE06 band edges of a bulk crystal in our DFT code (2 atoms): 11 s on 16 vCPUs (Intel Xeon).", "r²SCAN+rVV10 relaxation of a slab in our DFT code, 3 runs (48 to 138 atoms): 49 to 439 s each on 16 vCPUs (AMD EPYC, Intel Xeon).", "r²SCAN+rVV10 single point of a slab in our DFT code, 3 runs (48 to 138 atoms): 32 to 585 s each on 16 vCPUs (AMD EPYC, Intel Xeon)."]}